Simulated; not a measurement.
{"title": "Diffusion of Mo through hexagonal VN, as an interstitial", "series": ["Guests in hexagonal VN, between the sites", "Mo in conducting nitrides, between the sites"], "method": "Plane-wave PAW DFT in our DFT code, in a neutral periodic cell of the ideal crystal, of fixed size, at 0 K, with no zero-point energy or spin–orbit coupling. The learned potential PET-OMat-S 1.0 proposed starting structures, and gives none of the values. r²SCAN relaxed them with quicker settings: a 2×2×2 k-mesh, a smearing of 0.2 eV, coarser grids, larger cores for a host's late metals, and plane waves that fade out around 390 eV. r²SCAN's energies are single points at those structures, on a 6×6×6 mesh (interpolated from a coarser one) with that cutoff at 510 eV and a search for lower electronic and magnetic states, and are extrapolated from a smearing of 0.1 eV to none. PBEsol, RPBE and optB86b-vdW gave single points on the coarse mesh, with spin only where r²SCAN has moments and with those structures stretched to each one's own lattice, and take r²SCAN's correction for the mesh. HSE06 did likewise at r²SCAN's lattice, for r²SCAN's lowest form and highest saddle alone, though a hybrid on so coarse a mesh is unreliable in a conductor. As a second code, VASP repeated r²SCAN's single points on the coarse mesh, at 600 eV and with its own PAW datasets, and takes the same correction. It's left out where its run seems to have lost the guest's moment, or didn't converge.", "search": "The potential found 21 forms and tried 125 paths between them. r²SCAN then made 26 relaxations, screened the saddles that could matter by single points, and made 19 climbing-image elastic bands, from bent starts. No saddle's vibrations were calculated. The search lets the guest push out a host atom that stays near, but adds no other defect to the ideal crystal. This is diffusion through the perfect lattice, while in a real film grain boundaries are often much faster.", "definitions": "The migration barrier is the highest saddle of the lowest path found on which the guest can travel without end, over the defect's lowest form. The highest saddle over the guest's own element is the solution energy plus the barrier. The guest comes from body-centred cubic Mo. A relaxation volume is by how much the defect would swell the crystal at a fixed shape (which the bulk modulus also assumes), and directions are on the conventional cell's three axes.", "known_errors": "Interstitials' barriers in compounds haven't been checked against measurements. In tests, a final mesh 1.6 times as dense moved 9 barriers by 0.01 eV on average (0.4% of their size, and 0.03 eV at most), and 21 vacancies' formation energies by 0.03 eV on average (1.4% of their size, and 0.13 eV at most). Cells of twice the size moved 14 barriers by 0.09 eV on average (3.0% of their size, and 0.39 eV at most), and 12 vacancies' formation energies by 0.07 eV on average (2.3% of their size, and 0.29 eV at most). VASP in our DFT code's place moved 7 barriers by 0.01 eV on average (0.3% of their size, and 0.02 eV at most), and 4 vacancies' formation energies by 0.01 eV on average (0.3% of their size, and 0.02 eV at most). The search can miss a lower path or form. Of 53 routes that a test searched again, twice as hard and with other potentials, 4 ended with a saddle or a resting form over 0.1 eV lower, and 2 with one that much higher, by up to 23% of the barrier. ", "doubts": ["Some of these results are doubtful; see the notes after them."], "host": {"name": "hexagonal VN", "structure": "WC type", "space_group": "P-6m2 (187)", "r²SCAN lattice constants, Å": [2.728, 2.728, 2.633], "r²SCAN bulk modulus, GPa": 359, "supercell": "128 sites, at least 10.53 Å from their images", "formation energy, eV per atom": {"r²SCAN": -1.35, "PBEsol": -1.38, "RPBE": -0.97, "optB86b-vdW": -1.37, "r²SCAN in VASP": -1.36}, "r²SCAN mean Bader charges, e": {"V": 1.49, "N": -1.49}, "r²SCAN chemical potentials, in eV from the pure elements'": {"V-rich": {"V": 0.0, "N": -2.71}, "N-rich": {"V": -2.71, "N": 0.0}}}, "values": {"migration barrier, eV": {"r²SCAN": 2.43, "PBEsol": 2.59, "RPBE": 2.31, "optB86b-vdW": 2.47, "HSE06": 2.76, "r²SCAN in VASP": 2.44}, "solution energy, eV": {"r²SCAN": 10.72, "PBEsol": 10.64, "RPBE": 10.03, "optB86b-vdW": 10.36, "r²SCAN in VASP": 10.73}, "highest saddle over the guest's own element, eV": {"r²SCAN": 13.15, "PBEsol": 13.23, "RPBE": 12.34, "optB86b-vdW": 12.82, "r²SCAN in VASP": 13.17}, "directions": "That barrier is for travel within the (0 0 1) plane or any equivalent.", "migration barrier in all three dimensions (an upper bound), eV": {"r²SCAN": 3.18, "PBEsol": 3.18, "RPBE": 2.87, "optB86b-vdW": 3.09, "r²SCAN in VASP": 3.2}, "with the guest never resting on a host atom's site": {"lowest such form over the lowest of all, eV": {"r²SCAN": 1.6, "PBEsol": 1.71, "RPBE": 1.31, "optB86b-vdW": 1.68, "r²SCAN in VASP": 1.62}, "migration barrier from that form, eV": {"r²SCAN": 1.58, "PBEsol": 1.47, "RPBE": 1.57, "optB86b-vdW": 1.42, "r²SCAN in VASP": 1.58}}, "agreement": "r²SCAN, PBEsol, RPBE and optB86b-vdW put the migration barrier from 2.31 to 2.59 eV, a spread of 12% of r²SCAN's value."}, "rates": {"about": "Each is log₁₀ of a rate in s⁻¹, as ν exp(−E/kT) with that functional's energy. ν is 4.2 THz, the frequency in a sine-shaped well of the limiting hop's r²SCAN height, length and mass. That leaves out the entropy and the number of equivalent hops, which can add two or more decades, and an error of 0.1 eV is 0.75 decades at 400 °C.", "one interstitial's passages over the highest saddle": {"100 °C": {"r²SCAN": -20.2, "PBEsol": -22.4, "RPBE": -18.6, "optB86b-vdW": -20.7}, "400 °C": {"r²SCAN": -5.6, "PBEsol": -6.8, "RPBE": -4.7, "optB86b-vdW": -5.8}, "800 °C": {"r²SCAN": 1.2, "PBEsol": 0.4, "RPBE": 1.8, "optB86b-vdW": 1.0}}}, "the lowest form, in r²SCAN": {"form": "The guest is on a site of V, 0.05 Å from its centre. An atom of V (2.9 Å from the guest) lies off the sites, 1.67 Å from an atom of N.", "guest's nearest atoms' distances, Å": {"N": [2.06, 2.1, 2.1, 2.1, 2.11, 2.11], "V": [2.66]}, "guest's Bader charge, e": 1.46, "guest's Bader volume, Å³": 11.0, "guest's moment, μB": 0.0, "relaxation volume, Å³": 22.4, "atoms around the guest (x y z from it, Å)": "N 0.00 1.15 1.71; N 1.38 -0.81 -1.35; N -1.38 -0.81 -1.35; N 0.00 1.62 -1.34; N 1.41 -0.87 1.31; N -1.41 -0.87 1.31; V 0.00 -0.01 -2.66; V -1.37 -2.39 -0.03; V 1.37 -2.39 -0.03; V -2.75 -0.03 -0.03; V 2.75 -0.03 -0.03; V 0.00 -0.23 2.76; V 0.00 2.69 1.06; V -1.67 2.44 -0.20; V 1.67 2.45 -0.20; N 0.00 -3.18 1.28; N -2.78 1.56 1.29; N 2.78 1.56 1.29; N 0.00 -3.16 -1.35; N 2.80 1.50 -1.43; N -2.80 1.50 -1.43"}, "the highest saddle, in r²SCAN": {"on a hop in which": "an atom of V moves 1.52 Å, the guest moves 1.49 Å and an atom of V moves 1.05 Å", "guest's nearest atoms' distances, Å": {"N": [1.83, 1.92], "V": [2.1, 2.11]}, "guest's Bader charge, e": 0.95, "guest's Bader volume, Å³": 11.1, "guest's moment, μB": 0.0, "relaxation volume, Å³": 24.4, "atoms around the guest (x y z from it, Å)": "N 0.81 0.60 1.52; N 0.73 0.58 -1.68; V 0.71 -1.95 -0.30; V -1.29 1.66 -0.24; N -0.80 -1.91 1.19; V 2.08 1.35 -0.11; V -2.24 -1.12 -0.13; N -2.19 0.48 1.21; N -0.84 -1.89 -1.52; N -2.22 0.47 -1.52; V 0.62 -1.11 2.52; V -0.77 1.28 2.51; V 0.60 -1.08 -2.79; N 2.02 -1.96 1.23; V -0.77 1.28 -2.79; N 2.07 -1.88 -1.58; N -0.78 2.90 1.23; N -0.75 2.92 -1.54; V -2.13 -1.09 2.50"}, "path": {"about": "Energies here are r²SCAN's with the quicker settings, over form A, which is the lowest with the final ones. These hops can be repeated without end, and each round advances the guest by 2.73 Å along [1 1 0] on average.", "forms": {"A": {"energy, eV": 0.0, "form": "The guest is on a site of V, 0.05 Å from its centre. An atom of V (2.9 Å from the guest) lies off the sites, 1.67 Å from an atom of N."}, "B": {"energy, eV": 0.2, "form": "The guest is on a site of V, 0.02 Å from its centre. An atom of V (3.2 Å from the guest) lies off the sites, 2.0 Å from an atom of V."}, "C": {"energy, eV": 0.29, "form": "The guest is on a site of V, 0.07 Å from its centre. An atom of V (3.6 Å from the guest) lies off the sites, 1.66 Å from an atom of N."}, "D": {"energy, eV": 0.52, "form": "The guest is on a site of V, 0.02 Å from its centre. Empty or shared site: V (2.7 Å from the guest). An atom of V (2.9 Å from the guest) lies off the sites, 1.75 Å from an atom of N. An atom of V (3.1 Å from the guest) lies off the sites, 1.75 Å from an atom of N."}, "E": {"energy, eV": 0.17, "form": "The guest is on a site of V, 0.01 Å from its centre. An atom of V (4.0 Å from the guest) lies off the sites, 1.67 Å from an atom of N."}, "F": {"energy, eV": 0.96, "form": "The guest is on a site of V, 0.32 Å from its centre. An atom of V (2.2 Å from the guest) lies off the sites, 1.66 Å from an atom of N."}, "G": {"energy, eV": 2.35, "form": "The guest lies off the sites, 1.0 Å from the nearest. Empty or shared site: V (1.0 Å from the guest). An atom of V (2.1 Å from the guest) lies off the sites, 1.86 Å from an atom of N."}, "H": {"energy, eV": 0.29, "form": "The guest is on a site of V, 0.05 Å from its centre. An atom of V (4.3 Å from the guest) lies off the sites, 1.66 Å from an atom of N."}}, "hops": [{"from": "A", "to": "B", "in which": "an atom of V moves 1.18 Å", "top, eV": 0.54}, {"from": "B", "to": "C", "in which": "an atom of V moves 1.17 Å", "top, eV": 0.51}, {"from": "C", "to": "D", "in which": "an atom of V moves 1.24 Å", "top, eV": 1.91}, {"from": "D", "to": "E", "in which": "an atom of V moves 1.53 Å and an atom of V moves 1.39 Å", "top, eV": 1.84}, {"from": "E", "to": "F", "in which": "an atom of V moves 2.5 Å", "top, eV": 0.98}, {"from": "F", "to": "G", "in which": "an atom of V moves 1.52 Å, the guest moves 1.49 Å and an atom of V moves 1.05 Å", "top, eV": 2.4}, {"from": "G", "to": "H", "in which": "an atom of V moves 1.56 Å and an atom of V moves 1.49 Å", "top, eV": 2.35}, {"from": "H", "to": "F", "in which": "an atom of V moves 1.51 Å and an atom of V moves 1.49 Å", "top, eV": 1.59}, {"from": "F", "to": "E", "in which": "an atom of V moves 2.5 Å", "top, eV": 0.98}, {"from": "E", "to": "E", "in which": "an atom of V moves 1.59 Å and an atom of V moves 1.59 Å", "top, eV": 0.52}, {"from": "E", "to": "D", "in which": "an atom of V moves 1.53 Å and an atom of V moves 1.39 Å", "top, eV": 1.84}, {"from": "D", "to": "C", "in which": "an atom of V moves 1.24 Å", "top, eV": 1.91}, {"from": "C", "to": "B", "in which": "an atom of V moves 1.17 Å", "top, eV": 0.51}, {"from": "B", "to": "A", "in which": "an atom of V moves 1.18 Å", "top, eV": 0.54}]}, "notes_on_the_results": {"doubts": ["The search stopped with hops still untried that might give a lower path."]}, "run_times": ["r²SCAN relaxation of the perfect supercell, in our DFT code (128 atoms): 50 s on 16 vCPUs (AMD EPYC).", "r²SCAN single points at the full cutoff, on the fine mesh with a search for lower electronic states, and on the coarse mesh, in our DFT code, 6 runs (128 to 129 atoms): 379 to 1,595 s each on 32 vCPUs (AMD EPYC, Intel Xeon).", "single points in PBEsol, RPBE, optB86b-vdW, in our DFT code, 2 runs (128 to 129 atoms): 97 to 1,093 s each on 8 vCPUs (AMD EPYC, AMD EPYC 9755).", "relaxations of a reference crystal or molecule in each functional, in our DFT code, 8 runs (1 to 2 atoms): 6 to 26 s each on 8 vCPUs (AMD EPYC).", "a search for forms and paths with the learned potential PET-OMat-S 1.0, which only proposes structures (129 atoms): 1,786 s on 8 vCPUs (AMD EPYC).", "a stretch of the search for the lowest path, which is many r²SCAN relaxations and elastic bands, in our DFT code, 10 runs (129 atoms): 2,683 to 3,527 s each on 16 vCPUs (AMD EPYC, Intel Xeon).", "single points in HSE06, in our DFT code (129 atoms): 53 s on one H100."]}